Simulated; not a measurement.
{"series": "Wet etching by H₂O₂ with HCl, as an oxidant, with 3 further water molecules: Si–H on cages cut from silicon", "what_changes": "the site", "about": "These values are gathered from the members' own records, and the series may have further members that aren't given here. A pair of members is compared in the methods that have both. The methods disagree on it if two put it in opposite orders, each by more than any stated margin, and it's otherwise too close to tell if one is within that margin. Signs are counted likewise. A percentage is null where the mean size is within the margin. Agreement between methods doesn't show that they're right.", "quantities": [{"quantity": "the free-energy barrier at 25 °C, in kJ/mol, as the largest rise from the separate reactants, their complex or an intermediate", "methods_and_checks": ["Each cluster is a free molecule, whose name gives the bond that breaks after a dash, or as atoms 1 and 2 of its SMILES, and one step's rate isn't a film's etch rate. The functionals' values are def2-TZVPD single points by PySCF 2.15.1, in SMD water unless another continuum is named, on B3LYP-D4's structures, which a learned potential proposed, and with B3LYP-D4's vibrations. Any CCSD(T) is Psi4 1.11's DLPNO, with MP2's correction to the basis limit and ωB97M-V's solvation. The separate reactants are the cluster alone, and the etchant with its waters, each at 1 mol/L but for water, which is pure. Every method's barrier is along the path whose top is the lowest found by ωB97M-V, though it may start from a minimum beside that path, and every method's highest free energy is on that same path, which needn't be the lowest by the other methods. These calculations missed their check against measurements. ωB97M-V's barriers are 13 kJ/mol (17%) off on average for molecules in water, and order 49 of 53 clearly different pairs rightly, but its differences are about as far off as the measured ones are large. Against films' etch rates it's 27 kJ/mol (30%) off for Si, Ge and their compounds, and 44 (54%) too low for metals' oxides. It orders only 24 of 35 clear pairs of films rightly, and wrongly makes nitride faster than silica in dilute HF, and Ge slower than Si in H₂O₂.", "In our oxidations by peroxides, ωB97M-V is on average 14 kJ/mol (about 12% of the barrier) above CCSD(T) at 100 highest saddles whose O–O is over 1.7 Å, by up to 49, but on average level with it at 292 shorter ones. So a barrier with a long O–O is probably too high, and its choice between two mechanisms with unlike O–O lengths is unreliable.", "The products' complex is the lowest oxidised form that was found, which may lie further steps beyond the last saddle.", "The etchant's parts start together, and the cost of bringing them together from a dilute bath is left out."], "members": [{"member": "Si–H at a corner of a ten-atom cage cut from silicon and capped with H, as on a (111) face", "note": "Oxidation in one step. Its zero leaves out the coming together of Cl⁻, H₃O⁺ and H₂O₂ from a dilute bath, whose free energy is +42 kJ/mol by ωB97M-V at 1 mol/L, from three waters round each. Its record lists a doubt.", "ωB97M-V": 139.8, "PBE0-D3(BJ)": 114.4, "r²SCAN-D4": 81.0, "LC-ωPBE-D3(BJ)": 159.6, "ωB97M-V in C-PCM": 139.1}, {"member": "SiH–H on an edge of a ten-atom cage cut from silicon and capped with H, as on a (100) face", "note": "Oxidation in one step. Its zero leaves out the coming together of Cl⁻, H₃O⁺ and H₂O₂ from a dilute bath, whose free energy is +42 kJ/mol by ωB97M-V at 1 mol/L, from three waters round each.", "ωB97M-V": 140.4, "PBE0-D3(BJ)": 115.3, "r²SCAN-D4": 83.1, "LC-ωPBE-D3(BJ)": 160.8, "ωB97M-V in C-PCM": 141.9}, {"member": "Si(OH)–H on an edge of a ten-atom cage cut from silicon and capped with H, as on a (100) face", "note": "Oxidation in several steps. Its zero leaves out the coming together of Cl⁻, H₃O⁺ and H₂O₂ from a dilute bath, whose free energy is +42 kJ/mol by ωB97M-V at 1 mol/L, from three waters round each.", "ωB97M-V": 110.9, "PBE0-D3(BJ)": 100.3, "LC-ωPBE-D3(BJ)": 123.2, "ωB97M-V in C-PCM": 109.4}, {"member": "Si–H on the dimer of a nine-atom cage cut from Si(100) and capped with H", "note": "Oxidation in one step. Its zero leaves out the coming together of Cl⁻, H₃O⁺ and H₂O₂ from a dilute bath, whose free energy is +42 kJ/mol by ωB97M-V at 1 mol/L, from three waters round each.", "ωB97M-V": 134.6, "PBE0-D3(BJ)": 111.6, "r²SCAN-D4": 79.2, "LC-ωPBE-D3(BJ)": 154.8, "ωB97M-V in C-PCM": 133.6}]}, {"quantity": "the path's highest free energy above the separate reactants at 25 °C, in kJ/mol", "methods_and_checks": ["Each cluster is a free molecule, whose name gives the bond that breaks after a dash, or as atoms 1 and 2 of its SMILES, and one step's rate isn't a film's etch rate. The functionals' values are def2-TZVPD single points by PySCF 2.15.1, in SMD water unless another continuum is named, on B3LYP-D4's structures, which a learned potential proposed, and with B3LYP-D4's vibrations. Any CCSD(T) is Psi4 1.11's DLPNO, with MP2's correction to the basis limit and ωB97M-V's solvation. The separate reactants are the cluster alone, and the etchant with its waters, each at 1 mol/L but for water, which is pure. Every method's barrier is along the path whose top is the lowest found by ωB97M-V, though it may start from a minimum beside that path, and every method's highest free energy is on that same path, which needn't be the lowest by the other methods. These calculations missed their check against measurements. ωB97M-V's barriers are 13 kJ/mol (17%) off on average for molecules in water, and order 49 of 53 clearly different pairs rightly, but its differences are about as far off as the measured ones are large. Against films' etch rates it's 27 kJ/mol (30%) off for Si, Ge and their compounds, and 44 (54%) too low for metals' oxides. It orders only 24 of 35 clear pairs of films rightly, and wrongly makes nitride faster than silica in dilute HF, and Ge slower than Si in H₂O₂.", "In our oxidations by peroxides, ωB97M-V is on average 14 kJ/mol (about 12% of the barrier) above CCSD(T) at 100 highest saddles whose O–O is over 1.7 Å, by up to 49, but on average level with it at 292 shorter ones. So a barrier with a long O–O is probably too high, and its choice between two mechanisms with unlike O–O lengths is unreliable.", "The products' complex is the lowest oxidised form that was found, which may lie further steps beyond the last saddle.", "The etchant's parts start together, and the cost of bringing them together from a dilute bath is left out."], "members": [{"member": "Si–H at a corner of a ten-atom cage cut from silicon and capped with H, as on a (111) face", "ωB97M-V": 139.8, "PBE0-D3(BJ)": 114.4, "r²SCAN-D4": 81.0, "LC-ωPBE-D3(BJ)": 159.6, "ωB97M-V in C-PCM": 139.1}, {"member": "SiH–H on an edge of a ten-atom cage cut from silicon and capped with H, as on a (100) face", "ωB97M-V": 140.4, "PBE0-D3(BJ)": 115.3, "r²SCAN-D4": 83.1, "LC-ωPBE-D3(BJ)": 160.8, "ωB97M-V in C-PCM": 141.9}, {"member": "Si(OH)–H on an edge of a ten-atom cage cut from silicon and capped with H, as on a (100) face", "ωB97M-V": 110.9, "PBE0-D3(BJ)": 100.3, "LC-ωPBE-D3(BJ)": 123.2, "ωB97M-V in C-PCM": 109.4}, {"member": "Si–H on the dimer of a nine-atom cage cut from Si(100) and capped with H", "ωB97M-V": 134.6, "PBE0-D3(BJ)": 111.6, "r²SCAN-D4": 79.2, "LC-ωPBE-D3(BJ)": 154.8, "ωB97M-V in C-PCM": 133.6}]}]}